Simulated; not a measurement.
{"reaction": "Hf(CH3O)(MeCp)2(CH3) + cyclo[NHSiH2NHSiH2] → Hf(cyclo[NSiH2NHSiH2])(CH3O)(MeCp)(CH3) + MeCpH", "site": "cyclo[NHSiH2NHSiH2] stands for a silazane ring of two Si. The surface is silicon nitride.", "what": "Exchange. It breaks Hf–C and H–N, and makes Hf–N and H–C.", "abbreviations": {"MeCpH": "1-methylcyclopentadiene, C6H8", "MeCp": "methylcyclopentadienyl, C6H7"}, "about": "In area-selective deposition, unwanted growth often starts at a few sites or flaws of the surface that should stay bare. This is one first reaction at such a site, of a precursor, a fragment of one, an inhibitor, a co-reactant or a by-product. The second reactant is a small molecule that stands for one site of a surface, and its other groups only cap the bonds that would go on into the solid. It's free in the gas, so it lacks the solid's stiffness, crowding and neighbouring sites, and a cap that bends round and binds can set a value or a trend. Each molecule is taken as a monomer, though some dimerise, as many of Al's do. The entropies and rates are those of two free molecules, so they don't give a chance of sticking to a surface. The reaction was listed by rule, so the same pair may react faster in another way, and its molecules may never have been made. A complex may be held by a cap, and needn't be the lowest. Formulas show which atoms were joined at the start, and no multiple bonds.", "method": {"program": "PySCF 2.15.1, in Gaussian basis sets with density fitting. Elements beyond Kr have scalar-relativistic core potentials, and lighter ones no relativity.", "search": "The learned potential OrbMol-v2 searched each molecule's shapes, conformers and spins. It sought the path from random guesses with the bonds half made, and by drawing the free molecules together, and followed each saddle down on both sides. Isomers of one complex are taken to interconvert freely.", "structures": "The lowest few forms of each molecule and the lowest path's saddles were relaxed in ωB97X-D3(BJ), in def2-TZVP with def2-SVP on C and H. So were that path's intermediates, and the reactants' complex and the deepest one where the potential binds them by over 34 kJ/mol, in one whole spin. That functional also gave the harmonic vibrations (by finite differences), the dipoles, the Mayer bond orders and the Hirshfeld charges, whose free atoms are spherical, spin-restricted Hartree–Fock ones.", "energies": "Single points on those structures in def2-TZVPD, with no counterpoise correction. ωB97M-V is the main method, and each molecule has the spin that is lowest in it. Open shells are unrestricted, and so is a singlet saddle, pair's complex or molecule with a partly filled d shell, where ωB97X-D3(BJ) finds that lower. Those states were tested for stability only in that functional, from which the others start. The d⁰ molecules of Cr, Ru and Os were tested too, unless a doubt says otherwise, but are taken as open shells only where all four functionals prefer that by 8 kJ/mol or more, since exact exchange favours it. Other singlet molecules are restricted and untested. r²SCAN has no exact exchange, and usually puts barriers too low. Spin–orbit coupling is left out, but for the levels of free O, OH and halogen atoms, which are from separate first-order PBE0 runs in our DFT code.", "thermal_terms": "Ideal gases at 1 bar, of rigid rotors with unscaled harmonic vibrations, each in one conformer. The entropy of modes under about 100 cm⁻¹ is damped by Grimme's formula. All the methods share these terms.", "rates": "Transition-state theory from the free reactants over each saddle, with Eckart's tunnelling. That is in series with their meeting, as hard spheres 5 Å across, and with the products' parting, by detailed balance with such a meeting (or for a single product, with its falling apart at kT/h). They're forward rates, in the limit of high pressure, with any complex in a steady state. An error of 10 kJ/mol changes one eightfold at 300 °C. The shared entropies' error can be tenfold too, and isn't in the spread."}, "known_errors": ["Against measurements on small molecules, ωB97M-V missed three of our five marks. Its reaction enthalpies are off by 7 kJ/mol on average (8%) in 27 cases with no transition metal, which passed, and by 20 (24%) in 14 with one, which missed. Its 16 rates of abstraction are off threefold on average, which passed. Its 12 other rates are off twentyfold, and their changes between like cases by 106%, which missed. The worst are its only two of transition metals: Ti(NMe2)4 with NH3 is ten million times too slow, for no known reason, and Fe(CO)4 with H2, which changes spin, 20,000 times too fast. Its 20 activation energies are off by 7 kJ/mol (42%), which missed. In that order CCSD(T), which lacks that Ti case, is off by 6%, 16%, elevenfold, eightfold and 21%. Four more cases have no calculated rate. Nearly all the rates are of silanes and germanes, and none is of Mo, W, Ru, Rh or Ir, nor of an exchange between centres, a silylation, an addition to an oxo or a transfer of O.", "In 47 random cases with a rate, most of them small, a separate search from other random starts gave one over ten times higher in 1 (2%), by 300,000 times, and over ten times lower in 2.", "DFT refines only the potential's lowest saddle for a stage, unless that fails. ", "No site's model was checked against a measurement on a surface. So a small difference between two sites may be chance."], "molecules": {"Hf(CH3O)(MeCp)2(CH3)": {"spin": "singlet", "reacting_bonds": ["Hf–C 2.50 Å, order 0.37; summed over that group's 5 donor atoms, 1.63"], "charges_e": ["Hf +0.56"], "dipole_D": 1.67, "symmetry_number": 1}, "cyclo[NHSiH2NHSiH2]": {"spin": "singlet", "reacting_bonds": ["H–N 1.00 Å, order 0.96"], "dipole_D": 0.0, "symmetry_number": 4}, "Hf(cyclo[NSiH2NHSiH2])(CH3O)(MeCp)(CH3)": {"spin": "singlet", "reacting_bonds": ["Hf–N 2.04 Å, order 0.96"], "charges_e": ["Hf +0.68"], "dipole_D": 1.57, "symmetry_number": 1}, "MeCpH": {"spin": "singlet", "reacting_bonds": ["H–C 1.11 Å, order 0.92"], "dipole_D": 0.74, "symmetry_number": 1}}, "reaction_enthalpy_at_298_K_kJ_mol": {"ωB97M-V": 41.7, "PW6B95-D3(BJ)": 47.6, "PBE0-D3(BJ)": 35.5, "r²SCAN-D4": 33.7, "range": "13.9 kJ/mol, 35% of their mean size", "signs": "agree"}, "of_which_zero_point_kJ_mol": -6.4, "reaction_entropy_at_298_K_J_mol_K": 40.2, "ωB97M-V_reaction_free_energy_at_1_bar_kJ_mol": {"100 °C": 27.6, "200 °C": 25.1, "300 °C": 22.8, "400 °C": 20.7}, "paths": [{"whole_spin": "singlet", "tries": 184, "path": "The lowest found. A lower one may exist.", "stages": [{"saddle_between": "the reactants' complex and the products' complex, by descents on the potential, whose saddle is like this one", "imaginary_mode_cm-1": "1365i", "enthalpy_over_the_free_reactants_at_298_K_kJ_mol": {"ωB97M-V": 110.4, "PW6B95-D3(BJ)": 109.5, "PBE0-D3(BJ)": 94.1, "r²SCAN-D4": 92.1, "range": "18.3 kJ/mol, 18% of their mean size", "signs": "agree"}, "of_which_zero_point_kJ_mol": -9.5, "entropy_at_298_K_J_mol_K": -180.5, "parting": ["Hf–C 2.78 Å, order 0.29; summed over that group's 5 donor atoms, 0.49", "H–N 1.39 Å, order 0.29"], "forming": ["Hf–N 2.18 Å, order 0.62", "H–C 1.37 Å, order 0.55"], "charge_on_the_first_reactants_atoms_e": 0.05, "structure_Å": "Hf 0.00 0.00 0.00; C 0.60 -2.15 -0.34; H 1.09 -2.67 0.50; H 1.30 -2.20 -1.19; H -0.28 -2.75 -0.62; C 1.39 2.43 -2.15; H 0.44 2.98 -2.08; H 1.32 1.74 -3.00; H 2.19 3.16 -2.36; C 1.69 1.68 -0.88; C 1.36 2.08 0.44; H 0.85 3.01 0.70; C 1.83 1.10 1.35; H 1.73 1.14 2.44; C 2.45 0.08 0.60; H 2.89 -0.83 0.99; C 2.35 0.43 -0.77; H 2.71 -0.17 -1.61; C -4.86 0.38 1.92; H -5.22 -0.31 1.13; H -5.63 1.16 2.05; H -4.81 -0.18 2.86; C -3.55 1.01 1.56; C -2.54 1.45 2.53; H -2.73 1.55 3.60; C -1.57 2.22 1.79; H -0.72 2.73 2.24; C -1.83 2.05 0.44; H -1.30 2.52 -0.39; C -3.07 1.30 0.31; H -3.55 1.05 -0.64; C -1.59 0.50 -2.84; H -2.00 1.52 -2.73; H -2.43 -0.18 -3.04; H -0.92 0.49 -3.71; O -0.91 0.11 -1.69; N -0.99 -0.69 1.81; H -1.76 0.35 2.32; Si -0.01 -1.48 3.04; H -0.10 -0.77 4.35; H 1.43 -1.64 2.74; N -0.97 -2.90 2.88; H -0.99 -3.78 3.36; Si -2.03 -2.12 1.77; H -3.38 -1.87 2.33; H -2.22 -2.74 0.44"}]}], "rates": {"°C": [100, 200, 300, 400], "log10_rate_constant_cm3_per_molecule_and_s": {"ωB97M-V": [-30.8, -27.7, -25.6, -24.1], "PW6B95-D3(BJ)": [-30.7, -27.6, -25.5, -24.0], "PBE0-D3(BJ)": [-28.5, -25.9, -24.1, -22.8], "r²SCAN-D4": [-28.2, -25.7, -23.9, -22.7], "range": [2.6, 2.0, 1.7, 1.4]}, "ωB97M-V_log10_chance_per_collision": [-21.2, -18.2, -16.1, -14.6], "ωB97M-V_limited_at_300_°C_by": "a saddle", "ωB97M-V_tunnelling_factor_at_the_highest_saddle": [4.2, 2.3, 1.7, 1.5]}, "doubts": ["Some of these results are doubtful; see the notes after them."], "notes_on_the_results": {"doubts": ["cyclo[NHSiH2NHSiH2] has an imaginary mode, of 164i cm⁻¹, which is counted as real. A lower structure may lie near."]}, "run_times": ["search over shapes, conformers and spins, with the learned potential OrbMol-v2, 2 runs (32 to 36 atoms): 206 to 297 s each on 16 vCPUs (AMD EPYC, Intel Xeon).", "ωB97X-D3(BJ) relaxations and vibrations, and single points in four functionals, in PySCF, 2 runs (32 to 36 atoms): 5,282 to 8,254 s each on 16 vCPUs (AMD EPYC).", "search over shapes, conformers and spins, with the learned potential OrbMol-v2, 2 runs (10 to 14 atoms): 27 to 28 s each on 4 vCPUs (AMD EPYC).", "ωB97X-D3(BJ) relaxations and vibrations, and single points in four functionals, in PySCF (10 atoms): 187 s on 8 vCPUs (AMD EPYC).", "ωB97X-D3(BJ) relaxations and vibrations, and single points in four functionals, in PySCF (14 atoms): 354 s on 4 vCPUs (AMD EPYC).", "search for a reaction's path, with the learned potential OrbMol-v2 (46 atoms): 3,280 s on 16 vCPUs (AMD EPYC).", "ωB97X-D3(BJ) saddle search and vibrations, and single points in four functionals, in PySCF (46 atoms): 13,806 s on 32 vCPUs (AMD EPYC).", "ωB97X-D3(BJ) relaxation of a complex, in PySCF (46 atoms): 2,391 s on 32 vCPUs (AMD EPYC).", "search for a reaction's path, with the learned potential OrbMol-v2 (46 atoms): 2,325 s on 32 vCPUs (AMD EPYC)."]}